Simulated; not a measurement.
{"formula": "AlAsS4", "space_group": "I222", "property": "band gap", "method": {"name": "HSE06, without phonons or spin–orbit coupling, but for the values that name the coupling", "program": "dft", "known_error": "In our tests on 150 semiconductors to which it gave 1 to 4 eV, HSE06 missed the measured gap by 0.3 eV on average, and was up to about 1 eV too narrow in ionic ones."}, "notes": ["HSE06's band edges were sought on its k-mesh, at points where the ground state's bands lie at or near their edges, and where its own levels pointed to a narrower gap. So a place that symmetry doesn't fix is usually taken from those bands, and is only rough.", "Coordinates of k are in the reciprocal axes of the conventional cell."], "caution": "The crystal's structure or ground state is in some doubt; see the notes after the results.", "structure": {"cell": {"a": 5.825, "b": 5.914, "c": 8.911}, "sites": [["Al", "2a", 0, 0, 0], ["As", "2b", 0.5, 0, 0], ["S", "8k", 0.2383, 0.2923, 0.3714]], "relaxed_in": "r²SCAN+rVV10", "starting_structure": "a guess, made by putting other elements into another crystal's structure, and relaxing or resizing it with learned potentials"}, "values": {"band_gap_eV": 2.86, "gap_type": "indirect", "valence_top_at": "near k = (0, 0.62, 0)", "conduction_bottom_at": "zone-boundary point k = (0, 0, 1)", "least_direct_gap_eV": 2.99, "least_direct_gap_at": "zone-boundary point k = (0, 0, 1)", "band_gap_with_spin_orbit_eV": 2.86}, "ground_state": {"method": "r²SCAN+rVV10", "program": "dft", "energy_above_hull_meV_per_atom": 101, "band_gap_eV": 2.02, "magnetic_order": "none"}, "notes_on_the_results": {"notes": ["Spin–orbit coupling doesn't change the gap in r²SCAN on this structure, and so is taken not to change HSE06's.", "The remaining notes are on the crystal's structure and ground state.", "Another structure of this formula, one built by analogy with a form of AlPS₄, in space group P-42c, lies 14 meV per atom below the crystal."]}, "run_times": {"this_property": ["HSE06 single point with band energies (6 atoms, 4×4×4 k-mesh, bands at 1 k-point): 9 s on 16 vCPUs (AMD EPYC).", "r²SCAN single point, 2 runs (6 atoms): 6 s (72 k-points) and 10 s (245 k-points) on 4 vCPUs (AMD EPYC).", "r²SCAN single point with band energies, 2 runs (6 atoms, 72 k-points): 8 s (bands at 25 k-points) and 12 s (bands at 94 k-points) on 4 vCPUs (AMD EPYC).", "r²SCAN+SOC single point with band energies (6 atoms, 72 k-points, with a search for the band edges over many further k-points): 13 s on 16 vCPUs (AMD EPYC).", "Together these used 8.3 vCPU-minutes.", "Of these, the runs added for a study of the band edges with spin–orbit coupling (methods run: r²SCAN, r²SCAN+SOC) used 5.9 vCPU-minutes.", "A calculation may also rest on runs that weren't added for it."]}}